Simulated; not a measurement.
{"formula": "NbTe2", "space_group": "P6_3/mmc", "property": "Bader charges", "method": {"name": "r²SCAN+rVV10, with Bader's analysis of the density", "program": "our DFT code", "known_error": "In our tests on over 100 crystals, our DFT code's and VASP's mean charges of an element differed by 0.01 e in the median, and by about 0.3 e at most, in perchlorates, where our DFT code's match a calculation with all the electrons."}, "notes": ["A Bader charge is not an oxidation state: in a salt it's usually smaller, and in an alloy it also counts how the atoms share the space.", "Our own script averages the atoms' charges, and gives any maximum of the density on a bond between two like atoms of a non-metal or metalloid to those atoms.", "Electrons between the atoms, as in an electride, count as an atom's unless the density has a maximum there.", "The values leave out spin–orbit coupling.", "The remaining notes are on the crystal's structure and ground state.", "r²SCAN+rVV10 can give a metal moments that are too large, or that the real one lacks, and can choose the wrong order."], "caution": "The crystal's structure or ground state is in some doubt; see the notes after the results.", "values": {"mean_charges_e": {"Nb": 1.22, "Te": -0.61}, "mean_basin_volumes_Å3": {"Nb": 16.0, "Te": 33.8}}, "structure": {"cell": {"a": 3.702, "c": 14.075}, "sites": [["Nb", "2c", "1/3", "2/3", 0.25], ["Te", "4f", "1/3", "2/3", 0.6204]], "relaxed_in": "r²SCAN+rVV10", "starting_structure": "a guess, made by putting other elements into another crystal's structure, and relaxing or resizing it with learned potentials"}, "ground_state": {"method": "r²SCAN+rVV10", "program": "our DFT code", "energy_above_hull_meV_per_atom": 0, "magnetic_order": "ferromagnetic", "kind_of_order_is_decided_in_this_method": false}, "notes_on_the_results": {"notes": ["The remaining notes are on the crystal's structure and ground state.", "The magnetic order is undecided, since the lowest states are too close to rank with confidence."]}, "run_times": {"this_property": ["Our DFT code, r²SCAN+rVV10 single point with Bader charges (6 atoms, 676 k-points, spin-polarised): 84 s on 4 vCPUs (Intel Xeon)."]}}